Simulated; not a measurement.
{"material": "P4/nmm LaCuOS(001) on I4₁/amd HfSiO₄(100)", "family": "junctions of semiconductors and insulators", "design": {"substrate": "HfSiO4", "film": "LaCuOS", "fit": 1}, "method": "One abrupt interface between two stoichiometric slabs in vacuum, at 0 K, with the film strained to the substrate. Indices are on the axes of each space group's standard setting. Each crystal was relaxed beforehand in r²SCAN+rVV10 in VASP. The learned potential PET-MAD ranked its faces and endings, and with D3 chose the arrangement, and but for magnetic metals and some other magnets set the film's thinning and inner displacements and each slab's far face, which DFT holds as they are. r²SCAN+rVV10 in our DFT code (PAW, 480 eV, dipole correction) relaxed up to 6 Å on each side of the interface, and the same atoms of each slab alone, for up to three pairs of endings. The values are those of the pair with the highest work of separation less the cost of its two cuts, which is the potential's less what the bare slabs gain in DFT. That pair's bare film is then compared, by its shape, with a table, made once beforehand, of the substrates that this library's calculations relaxed for the same cut of its face. Here the most like of them lies clearly above the lowest in a cell that tiles this one, of those with no more paired anions. So the film is also started from that lowest slab, strained to fit, and relaxed and run in the same way as the search's. It ends 0.10 J/m² lower, so the work of separation, the film's bare levels and the dipole are that film's. The field that carries the film's band edges to the interface in the joined cell is still fitted with the search's own film. Band edges are those of the unstrained bulk crystals in HSE06, plus any spin–orbit shift, lined up by the atoms' potentials in each slab's middle, and followed to the interface along any field there. The spin–orbit shifts of HfSiO₄ and LaCuOS are from r²SCAN in VASP.", "check_against_measurements": {"summary": "The valence offsets were compared with published measurements on 103 pairs, whatever face was measured, and the conduction offsets on 40, many of them derived from measured gaps. They were 0.91 and 0.93 eV off (root mean square). Half of the valence offsets were within 0.38 eV, but 19 missed by over 1 eV, and the worst by 3.9 eV. Sorted afterwards, those with a face that is said to be made neutral by a partly filled plane, or with a warning of a field, did no better than predicting no change, and those with a gap of over 6 eV were about 1.2 eV off. The work and the dipole are unchecked. About a fifth of the library was added after this comparison: most of its magnets, ordered alloys and semimetals, every crystal of over 24 atoms, and those with Pr, Nd or a noble gas.", "properties": {"valence offset": {"bar": "missed, with a mean error in a change of 0.92 eV, against a bar of 0.35 and 1.76 for predicting no change", "least_change_taken_as_resolved": "0.95 eV"}, "conduction offset": {"bar": "missed, with a mean error in a change of 0.70 eV, against a bar of 0.35 and 1.42 for predicting no change", "least_change_taken_as_resolved": "0.95 eV"}}}, "warnings": ["Nothing tests how far the two crystals would react in time, or whether this interface could be grown. Other faces, endings or oxygen contents can give very different values."], "caution": "Some of these results are doubtful; see the notes after them.", "substrate": {"formula": "HfSiO4", "space_group": "I4_1/amd", "lattice_lengths_A": [6.557, 6.557, 5.963], "face": "(100)", "cells_in_the_ending": 1, "outer_planes_before_relaxing": "O₂, Hf₂Si₂O₄ at 1.2 Å, O₂ at 2.4 Å", "on_the_relaxed_bare_face": "each element's outermost atom lies at a depth of 0.0 Å for O, 1.1 Å for Si and 1.2 Å for Hf", "hse06_gap_eV": 7.28, "r2scan_rvv10_gap_without_spin_orbit_coupling_eV": 6.06, "spin_orbit_coupling_included": true, "bare_ionisation_energy_eV": 9.15, "bare_electron_affinity_eV": 1.87}, "film": {"formula": "LaCuOS", "space_group": "P4/nmm", "lattice_lengths_A": [3.965, 3.965, 8.464], "face": "(001)", "cells_in_the_ending": 1, "outer_planes_before_relaxing": "Cu, S at 1.3 Å, La at 3.0 Å (the cut goes through a plane of Cu₂, and leaves it partly filled, with Cu)", "on_the_relaxed_bare_face": "each element's outermost atom lies at a depth of 0.0 Å for Cu, 0.1 Å for S, 2.5 Å for La and 3.8 Å for O", "note": "The lattice lengths are the unstrained crystal's, and the bare levels the strained film's.", "hse06_gap_eV": 2.86, "r2scan_rvv10_gap_without_spin_orbit_coupling_eV": 1.91, "spin_orbit_coupling_included": true, "bare_ionisation_energy_eV": 5.72, "bare_electron_affinity_eV": 2.86}, "fit": "5 cells of LaCuOS(001) on 2 of HfSiO₄(100), with [2-10] along [01-1], in 78.2 Å² and 264 atoms; the film is strained by +4.6% and −4.9% in the plane and +0.3% along its normal", "values": {"valence_offset_eV": 4.52, "conduction_offset_eV": 0.1, "work_of_separation_J_per_m2": 0.66, "shortest_distance_across_A": 1.98, "interface_dipole_eV": 1.09, "alignment": "between types I and II, as the two conduction edges are nearly level"}, "standard_errors": {}, "definitions": {"valence_offset_eV": "The film's valence edge less the substrate's.", "conduction_offset_eV": "The film's conduction edge less the substrate's.", "work_of_separation_J_per_m2": "The energy to part the interface into two relaxed slabs, with the film still strained.", "shortest_distance_across_A": "The shortest distance between an atom of the substrate and one of the film.", "interface_dipole_eV": "How far joining raises the film's levels against the substrate's, from where a common vacuum level puts them."}, "search": ["the learned potential PET-MAD, with D3's dispersion, relaxed 32 placings, and has a work of separation of 0.88 J/m² for this one, against its own bare slabs", "HfSiO₄ ends, before relaxing and in one cell of its face, in O₂, Hf₂Si₂O₄ at 1.2 Å, O₂ at 2.4 Å", "LaCuOS ends, before relaxing and in one cell of its face, in Cu, S at 1.3 Å, La at 3.0 Å (the cut goes through a plane of Cu₂, and leaves it partly filled, with Cu)"], "other_endings": [], "bonding": "shortest distance across 1.98 Å (Cu–O, the film's atom first); contacts within 1.17 times their covalent radii and 0.7 Å of both atoms' shortest: Cu–O 5.1 per nm² at 1.98–2.08 Å, Cu–Hf 2.6 per nm² at 3.53–3.55 Å", "structure": {"cell_A": [[5.963, 6.557, 0.0], [-5.963, 6.557, 0.0], [0.0, 0.0, 60.48]], "symbols": "O O Hf Hf Si Si O O O O O O O O Hf Hf Si Si O O O O O O O O Hf Hf Si Si O O O O O O O O Hf Hf Si Si O O O O O O O O Hf Hf Si Si O O O O O O O O Hf Hf Si Si O O O O O O O O Hf Hf Si Si O O O O O O O O Hf Hf Si Si O O O O O O O O Hf Hf Si Si O O O O O O O O Hf Hf Si Si O O O O O O O O Hf Hf Si Si O O O O O O O O Hf Hf Si Si O O O O O O Cu S La O O La S Cu Cu S La O O La S Cu Cu S La O O La S Cu Cu S La O O La S Cu Cu S La O O La S Cu Cu S La O O La S Cu Cu S La O O La S Cu Cu S La O O La S Cu Cu S La O O La S Cu Cu S La O O La S Cu Cu S La O O La S Cu Cu S La O O La S Cu Cu S La O O La S Cu Cu S La O O La S Cu Cu S La O O La S Cu", "substrate_atoms": 144, "positions_from_the_learned_potential_A": [[-1.24, 9.83, 7.66], [-0.25, 6.56, 7.66], [-4.54, 6.56, 8.89], [-2.91, 9.83, 8.89], [-0.04, 3.28, 8.71], [-1.46, 6.55, 8.71], [1.11, 2.09, 8.71], [-2.6, 7.74, 8.71], [1.11, 4.46, 8.71], [3.36, 5.37, 8.71], [-0.48, 6.56, 10.06], [-1.02, 9.84, 10.06], [1.88, 6.56, 10.91], [2.59, 3.28, 10.91], [-1.47, 9.84, 12.11], [-0.02, 6.56, 12.11], [2.97, 6.56, 12.12], [1.5, 3.28, 12.12], [4.04, 5.34, 12.12], [0.43, 4.49, 12.13], [-1.92, 7.77, 12.12], [0.43, 2.06, 12.12], [2.57, 3.28, 13.34], [1.9, 6.56, 13.34], [-1.08, 9.84, 14.19], [5.55, 6.56, 14.19], [1.49, 6.56, 15.4], [-2.98, 9.84, 15.4], [0.0, 3.28, 15.4], [4.47, 6.56, 15.4], [1.08, 2.07, 15.4], [-2.57, 7.77, 15.4], [1.08, 4.49, 15.4], [3.4, 5.34, 15.4], [-0.41, 6.56, 16.61], [-1.08, 9.84, 16.61], [1.9, 6.56, 17.47], [2.57, 3.28, 17.47], [-1.49, 9.84, 18.68], [-0.0, 6.56, 18.68], [2.98, 6.56, 18.68], [1.49, 3.28, 18.68], [4.06, 5.34, 18.68], [0.41, 4.49, 18.68], [-1.9, 7.77, 18.68], [0.41, 2.07, 18.68], [2.57, 3.28, 19.89], [1.9, 6.56, 19.89], [-1.08, 9.84, 20.75], [5.55, 6.56, 20.75], [1.51, 6.56, 21.94], [2.96, 3.28, 21.94], [-0.0, 3.28, 21.95], [4.47, 6.56, 21.95], [1.07, 2.06, 21.97], [-2.55, 7.77, 21.97], [1.07, 4.49, 21.97], [3.4, 5.34, 21.97], [-0.4, 6.56, 23.17], [-1.09, 9.84, 23.17], [1.95, 6.55, 24.06], [2.52, 3.29, 24.06], [-1.52, 9.83, 25.18], [-5.92, 6.56, 25.17], [-2.99, 6.55, 25.26], [1.53, 3.28, 25.38], [4.08, 5.38, 25.42], [0.39, 4.46, 25.42], [-1.88, 7.74, 25.31], [0.4, 2.09, 25.39], [2.73, 3.26, 26.47], [-4.14, 6.51, 26.4], [-1.24, 3.28, 7.66], [5.71, 6.56, 7.66], [1.42, 6.56, 8.89], [-2.91, 3.28, 8.89], [-0.04, 9.83, 8.71], [4.51, 6.55, 8.71], [1.11, 8.65, 8.71], [3.36, 7.74, 8.71], [1.11, 11.02, 8.71], [-2.6, 5.37, 8.71], [5.49, 6.56, 10.06], [-1.02, 3.28, 10.06], [-4.08, 6.56, 10.91], [2.59, 9.84, 10.91], [-1.47, 3.28, 12.11], [5.94, 6.56, 12.11], [-2.99, 6.56, 12.12], [1.5, 9.83, 12.12], [-1.92, 5.34, 12.12], [0.43, 11.05, 12.13], [4.04, 7.77, 12.12], [0.43, 8.62, 12.12], [2.57, 9.84, 13.34], [-4.06, 6.56, 13.34], [-1.08, 3.28, 14.19], [-0.41, 6.56, 14.19], [-4.47, 6.56, 15.4], [2.98, 9.84, 15.4], [-0.0, 9.84, 15.4], [-1.49, 6.56, 15.4], [1.08, 8.62, 15.4], [3.4, 7.77, 15.4], [1.08, 11.05, 15.4], [-2.57, 5.34, 15.4], [5.55, 6.56, 16.61], [-1.08, 3.28, 16.61], [-4.06, 6.56, 17.47], [2.57, 9.84, 17.47], [-1.49, 3.28, 18.68], [-0.0, 13.11, 18.68], [-2.98, 6.56, 18.68], [1.49, 9.84, 18.68], [-1.9, 5.34, 18.68], [0.41, 11.05, 18.68], [4.06, 7.77, 18.68], [0.41, 8.62, 18.68], [2.57, 9.84, 19.89], [-4.06, 6.56, 19.89], [-1.08, 3.28, 20.75], [-0.41, 6.56, 20.75], [-4.46, 6.56, 21.92], [2.97, 9.84, 21.92], [-0.01, 9.84, 21.95], [-1.48, 6.56, 21.95], [1.06, 8.62, 21.97], [3.41, 7.77, 21.97], [1.06, 11.05, 21.97], [-2.55, 5.34, 21.97], [5.54, 6.57, 23.19], [-1.06, 3.27, 23.19], [-4.03, 6.58, 24.0], [2.54, 9.82, 24.0], [-1.54, 3.28, 25.17], [0.03, 6.56, 25.18], [2.94, 6.56, 25.37], [1.5, 9.85, 25.26], [-1.87, 5.36, 25.25], [0.38, 11.04, 25.25], [4.07, 7.76, 25.38], [0.38, 8.66, 25.31], [2.65, 9.89, 26.4], [1.74, 6.59, 26.46], [0.44, 12.14, 52.82], [-3.73, 4.95, 51.94], [-0.16, 10.19, 50.24], [0.44, 12.15, 49.05], [1.64, 9.53, 48.93], [-3.73, 4.94, 47.71], [-0.15, 10.19, 46.12], [0.44, 12.16, 44.78], [1.64, 9.53, 44.76], [-3.73, 4.94, 43.42], [-0.16, 10.19, 41.8], [0.44, 12.15, 40.57], [1.63, 9.53, 40.48], [-3.73, 4.94, 39.26], [-0.15, 10.19, 37.63], [0.44, 12.16, 36.29], [1.64, 9.53, 36.28], [-3.73, 4.94, 34.93], [-0.15, 10.18, 33.28], [0.45, 12.14, 32.09], [1.62, 9.54, 31.95], [-3.74, 4.94, 30.74], [-0.26, 10.2, 28.95], [1.67, 9.64, 28.18], [-1.94, 4.27, 52.82], [-0.15, 3.64, 51.94], [3.42, 8.88, 50.24], [-1.94, 4.29, 49.05], [-0.75, 1.66, 48.93], [-0.15, 3.63, 47.71], [3.43, 8.87, 46.12], [-1.94, 4.29, 44.78], [-0.75, 1.66, 44.76], [-0.15, 3.63, 43.42], [3.42, 8.88, 41.8], [-1.94, 4.29, 40.57], [-0.75, 1.66, 40.48], [-0.16, 3.63, 39.26], [3.43, 8.87, 37.63], [-1.94, 4.29, 36.29], [-0.75, 1.66, 36.28], [-0.15, 3.63, 34.93], [3.42, 8.88, 33.26], [-1.95, 4.3, 32.09], [-0.75, 1.66, 32.01], [-0.14, 3.65, 30.76], [3.42, 8.87, 29.25], [-0.75, 1.66, 28.34], [-0.75, 8.21, 52.82], [1.04, 7.57, 51.94], [-1.35, 6.25, 50.24], [-0.75, 8.22, 49.05], [0.44, 5.6, 48.93], [1.04, 7.56, 47.71], [-1.34, 6.25, 46.12], [-0.75, 8.22, 44.78], [0.44, 5.6, 44.76], [1.04, 7.57, 43.42], [-1.35, 6.25, 41.8], [-0.75, 8.22, 40.57], [0.44, 5.6, 40.48], [1.04, 7.56, 39.26], [-1.34, 6.25, 37.63], [-0.75, 8.22, 36.29], [0.44, 5.6, 36.28], [1.04, 7.57, 34.93], [-1.35, 6.26, 33.28], [-0.75, 8.22, 32.09], [0.43, 5.61, 32.0], [1.04, 7.56, 30.74], [-1.23, 6.24, 28.94], [0.71, 5.9, 28.05], [2.82, 6.9, 52.82], [4.62, 6.26, 51.94], [2.23, 4.94, 50.24], [2.83, 6.91, 49.05], [-1.94, 10.84, 48.93], [4.62, 6.25, 47.71], [2.23, 4.94, 46.12], [2.83, 6.91, 44.78], [-1.94, 10.84, 44.76], [4.62, 6.25, 43.42], [2.23, 4.94, 41.8], [2.83, 6.91, 40.57], [-1.94, 10.84, 40.48], [4.61, 6.25, 39.26], [2.23, 4.94, 37.63], [2.83, 6.91, 36.29], [-1.94, 10.84, 36.28], [4.62, 6.25, 34.93], [2.23, 4.94, 33.28], [2.82, 6.91, 32.12], [-1.92, 10.83, 32.01], [4.6, 6.23, 30.76], [2.24, 4.94, 29.35], [-2.2, 10.52, 28.04], [1.63, 2.96, 52.82], [-2.53, 8.88, 51.94], [-4.93, 7.56, 50.24], [1.64, 2.98, 49.05], [-3.13, 6.91, 48.93], [-2.54, 8.88, 47.71], [-4.92, 7.56, 46.12], [1.63, 2.98, 44.78], [-3.13, 6.91, 44.76], [-2.54, 8.88, 43.42], [-4.93, 7.56, 41.8], [1.63, 2.97, 40.57], [-3.14, 6.91, 40.48], [-2.54, 8.88, 39.26], [-4.92, 7.56, 37.63], [1.63, 2.98, 36.29], [-3.13, 6.91, 36.28], [-2.54, 8.88, 34.93], [-4.92, 7.56, 33.26], [1.64, 2.97, 32.12], [-3.12, 6.9, 31.95], [-2.54, 8.88, 30.74], [-4.9, 7.57, 29.25], [-3.16, 6.79, 28.17]], "relaxed_positions_A": [[-1.24, 9.83, 7.66], [-0.25, 6.56, 7.66], [-4.54, 6.56, 8.89], [-2.91, 9.83, 8.89], [-0.04, 3.28, 8.71], [-1.46, 6.55, 8.71], [1.11, 2.09, 8.71], [-2.6, 7.74, 8.71], [1.11, 4.46, 8.71], [3.36, 5.37, 8.71], [-0.48, 6.56, 10.06], [-1.02, 9.84, 10.06], [1.88, 6.56, 10.91], [2.59, 3.28, 10.91], [-1.47, 9.84, 12.11], [-0.02, 6.56, 12.11], [2.97, 6.56, 12.12], [1.5, 3.28, 12.12], [4.04, 5.34, 12.12], [0.43, 4.49, 12.13], [-1.92, 7.77, 12.12], [0.43, 2.06, 12.12], [2.57, 3.28, 13.34], [1.9, 6.56, 13.34], [-1.08, 9.84, 14.19], [5.55, 6.56, 14.19], [1.49, 6.56, 15.4], [-2.98, 9.84, 15.4], [0.0, 3.28, 15.4], [4.47, 6.56, 15.4], [1.08, 2.07, 15.4], [-2.57, 7.77, 15.4], [1.08, 4.49, 15.4], [3.4, 5.34, 15.4], [-0.41, 6.56, 16.61], [-1.08, 9.84, 16.61], [1.9, 6.56, 17.47], [2.57, 3.28, 17.47], [-1.49, 9.84, 18.68], [0.0, 6.56, 18.68], [2.98, 6.56, 18.68], [1.49, 3.28, 18.68], [4.06, 5.34, 18.68], [0.41, 4.49, 18.68], [-1.9, 7.77, 18.68], [0.41, 2.07, 18.68], [2.57, 3.28, 19.89], [1.9, 6.56, 19.89], [-1.08, 9.84, 20.75], [5.55, 6.56, 20.75], [1.5, 6.56, 21.97], [2.97, 3.28, 21.97], [-0.0, 3.28, 21.96], [4.48, 6.56, 21.96], [1.07, 2.06, 21.95], [-2.56, 7.77, 21.95], [1.07, 4.49, 21.97], [3.41, 5.34, 21.97], [-0.39, 6.56, 23.17], [-1.1, 9.83, 23.17], [1.95, 6.56, 24.03], [2.52, 3.27, 24.04], [-1.52, 9.83, 25.23], [-5.92, 6.55, 25.2], [-2.99, 6.54, 25.27], [1.52, 3.28, 25.34], [4.09, 5.38, 25.35], [0.39, 4.46, 25.35], [-1.88, 7.75, 25.32], [0.39, 2.08, 25.35], [2.7, 3.28, 26.43], [-4.15, 6.5, 26.39], [-1.24, 3.28, 7.66], [5.71, 6.56, 7.66], [1.42, 6.56, 8.89], [-2.91, 3.28, 8.89], [-0.04, 9.83, 8.71], [4.51, 6.55, 8.71], [1.11, 8.65, 8.71], [3.36, 7.74, 8.71], [1.11, 11.02, 8.71], [-2.6, 5.37, 8.71], [5.49, 6.56, 10.06], [-1.02, 3.28, 10.06], [-4.08, 6.56, 10.91], [2.59, 9.84, 10.91], [-1.47, 3.28, 12.11], [5.94, 6.56, 12.11], [-2.99, 6.56, 12.12], [1.5, 9.83, 12.12], [-1.92, 5.34, 12.12], [0.43, 11.05, 12.13], [4.04, 7.77, 12.12], [0.43, 8.62, 12.12], [2.57, 9.84, 13.34], [-4.06, 6.56, 13.34], [-1.08, 3.28, 14.19], [-0.41, 6.56, 14.19], [-4.47, 6.56, 15.4], [2.98, 9.84, 15.4], [0.0, 9.84, 15.4], [-1.49, 6.56, 15.4], [1.08, 8.62, 15.4], [3.4, 7.77, 15.4], [1.08, 11.05, 15.4], [-2.57, 5.34, 15.4], [5.55, 6.56, 16.61], [-1.08, 3.28, 16.61], [-4.06, 6.56, 17.47], [2.57, 9.84, 17.47], [-1.49, 3.28, 18.68], [0.0, 13.11, 18.68], [-2.98, 6.56, 18.68], [1.49, 9.84, 18.68], [-1.9, 5.34, 18.68], [0.41, 11.05, 18.68], [4.06, 7.77, 18.68], [0.41, 8.62, 18.68], [2.57, 9.84, 19.89], [-4.06, 6.56, 19.89], [-1.08, 3.28, 20.75], [-0.41, 6.56, 20.75], [-4.46, 6.56, 21.95], [2.97, 9.84, 21.95], [-0.01, 9.84, 21.96], [-1.48, 6.56, 21.96], [1.06, 8.62, 21.95], [3.4, 7.77, 21.95], [1.06, 11.05, 21.96], [-2.55, 5.34, 21.96], [5.56, 6.57, 23.18], [-1.08, 3.26, 23.18], [-4.02, 6.59, 23.99], [2.53, 9.81, 23.99], [-1.53, 3.29, 25.2], [0.03, 6.57, 25.23], [2.96, 6.56, 25.34], [1.5, 9.85, 25.27], [-1.88, 5.35, 25.23], [0.38, 11.04, 25.22], [4.08, 7.76, 25.35], [0.39, 8.65, 25.32], [2.66, 9.9, 26.38], [1.77, 6.56, 26.43], [0.44, 12.14, 52.86], [-3.72, 4.94, 51.98], [-0.15, 10.18, 50.28], [0.45, 12.15, 49.08], [1.64, 9.53, 48.97], [-3.73, 4.94, 47.75], [-0.15, 10.18, 46.16], [0.44, 12.15, 44.81], [1.64, 9.53, 44.8], [-3.73, 4.94, 43.45], [-0.15, 10.18, 41.83], [0.44, 12.15, 40.61], [1.64, 9.53, 40.52], [-3.73, 4.94, 39.29], [-0.15, 10.18, 37.67], [0.44, 12.15, 36.33], [1.64, 9.53, 36.31], [-3.73, 4.94, 34.97], [-0.14, 10.18, 33.34], [0.46, 12.14, 32.11], [1.63, 9.53, 31.97], [-3.73, 4.94, 30.79], [-0.26, 10.25, 28.86], [1.68, 9.61, 28.19], [-1.94, 4.27, 52.86], [-0.15, 3.63, 51.98], [3.43, 8.87, 50.28], [-1.94, 4.28, 49.08], [-0.74, 1.66, 48.97], [-0.15, 3.63, 47.75], [3.43, 8.87, 46.16], [-1.94, 4.28, 44.81], [-0.74, 1.66, 44.8], [-0.15, 3.63, 43.45], [3.43, 8.87, 41.83], [-1.94, 4.28, 40.61], [-0.75, 1.66, 40.52], [-0.15, 3.63, 39.29], [3.43, 8.87, 37.67], [-1.94, 4.28, 36.33], [-0.74, 1.66, 36.31], [-0.15, 3.63, 34.97], [3.43, 8.88, 33.32], [-1.95, 4.3, 32.11], [-0.75, 1.66, 32.03], [-0.13, 3.64, 30.79], [3.43, 8.82, 29.19], [-0.74, 1.66, 28.24], [-0.75, 8.2, 52.86], [1.05, 7.57, 51.98], [-1.34, 6.25, 50.28], [-0.74, 8.22, 49.08], [0.45, 5.59, 48.97], [1.04, 7.56, 47.75], [-1.34, 6.25, 46.16], [-0.75, 8.22, 44.81], [0.45, 5.59, 44.8], [1.04, 7.56, 43.45], [-1.34, 6.25, 41.83], [-0.75, 8.22, 40.61], [0.45, 5.59, 40.52], [1.04, 7.56, 39.29], [-1.34, 6.25, 37.67], [-0.75, 8.22, 36.33], [0.45, 5.59, 36.31], [1.04, 7.56, 34.97], [-1.35, 6.26, 33.34], [-0.75, 8.22, 32.11], [0.43, 5.6, 32.03], [1.05, 7.54, 30.8], [-1.23, 6.18, 28.86], [0.7, 5.89, 27.96], [2.83, 6.89, 52.86], [4.62, 6.25, 51.98], [2.23, 4.94, 50.28], [2.83, 6.9, 49.08], [-1.94, 10.84, 48.97], [4.62, 6.25, 47.75], [2.24, 4.94, 46.16], [2.83, 6.91, 44.81], [-1.94, 10.84, 44.8], [4.62, 6.25, 43.45], [2.23, 4.94, 41.83], [2.83, 6.9, 40.61], [-1.94, 10.84, 40.52], [4.62, 6.25, 39.29], [2.24, 4.94, 37.67], [2.83, 6.91, 36.33], [-1.94, 10.84, 36.31], [4.62, 6.25, 34.97], [2.24, 4.94, 33.35], [2.83, 6.9, 32.14], [-1.92, 10.83, 32.03], [4.61, 6.23, 30.79], [2.24, 4.93, 29.3], [-2.19, 10.52, 27.96], [1.64, 2.96, 52.86], [-2.53, 8.88, 51.98], [-4.92, 7.56, 50.28], [1.64, 2.97, 49.08], [-3.13, 6.91, 48.97], [-2.53, 8.87, 47.75], [-4.92, 7.56, 46.16], [1.64, 2.97, 44.81], [-3.13, 6.91, 44.8], [-2.54, 8.87, 43.45], [-4.92, 7.56, 41.83], [1.64, 2.97, 40.61], [-3.13, 6.9, 40.52], [-2.54, 8.87, 39.29], [-4.92, 7.56, 37.67], [1.64, 2.97, 36.33], [-3.13, 6.91, 36.31], [-2.54, 8.87, 34.97], [-4.92, 7.56, 33.33], [1.64, 2.97, 32.14], [-3.12, 6.9, 31.97], [-2.54, 8.89, 30.8], [-4.92, 7.61, 29.19], [-3.17, 6.82, 28.19]], "largest_force_eV_per_A": 0.026}, "notes_on_the_results": {"warnings": ["LaCuOS's bare levels, and so the dipole, are those of its partly filled plane, and may be far from a real surface's. So may the line-up, where the crystals hardly bond.", "Alone, the slab of LaCuOS has rearranged, moving an atom of Cu by 3.2 Å. Its bare levels are that slab's, and the work is measured against it.", "The joined cell is the search's own, and wasn't started again from the lower bare film, so it may not be the lowest. A lower one would have a higher work, and could have another line-up and dipole.", "The comparison with measurements had each search's own bare slabs and joined cell, so it doesn't test a work that is found this way."]}, "run_times": ["structure search with the learned potential PET-MAD and D3 (264 atoms): 600 s on 16 vCPUs (AMD EPYC).", "r²SCAN+rVV10 potentials and edges of a bulk crystal in our DFT code, 2 runs (8 to 12 atoms): 4 to 7 s each on 16 vCPUs (AMD EPYC).", "HSE06 band edges of a bulk crystal in our DFT code, 2 runs (8 to 12 atoms): 9 to 29 s each on 16 vCPUs (AMD EPYC, Intel Xeon).", "r²SCAN+rVV10 relaxation of a slab in our DFT code, 3 runs (120 to 264 atoms): 76 to 1,714 s each on 16 vCPUs (AMD EPYC).", "r²SCAN+rVV10 single point of a slab in our DFT code (264 atoms): 392 s on 60 vCPUs (AMD EPYC).", "r²SCAN+rVV10 single point of a slab in our DFT code, 2 runs (120 to 144 atoms): 95 to 236 s each on 16 vCPUs (AMD EPYC).", "r²SCAN+rVV10 relaxation of the film that starts from the table's slab in our DFT code (120 atoms): 162 s on 16 vCPUs (Intel Xeon).", "r²SCAN+rVV10 single point of the film that starts from the table's slab in our DFT code (120 atoms): 700 s on 16 vCPUs (Intel Xeon).", "HSE06 band edges of HfSiO₄, at listed points and over the zone, in our DFT code (12 atoms): 19 s on 16 vCPUs (AMD EPYC).", "HSE06 band edges of LaCuOS, at listed points and over the zone, in our DFT code (8 atoms): 12 s on 16 vCPUs (Intel Xeon)."]}